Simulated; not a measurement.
{"step": "Ti(Cp)* → Ti(cyclo[CCHCHCHCH])* + H*", "abbreviations": {"Cp": "cyclopentadienyl, C5H5"}, "face": "γ-TiAl(110)", "method": "r²SCAN+rVV10 single points in two plane-wave PAW programs, our DFT code and VASP 6.6.1 (at 600 eV, mostly on its GW or hard potentials, with real-space projectors and from a rough start in RPBE), on a saddle and the minima on its two sides, as rev-vdW-DF2 made them from a learned potential's path. They share the slab of 84 atoms, the k-mesh and the smearing. Both values are without spin, so that they can be compared. rev-vdW-DF2 found no moment at the saddle, though r²SCAN may have a lower, magnetic state. The minima needn't be the lowest states of the reactants and products, and a star marks what is adsorbed. This tests the programs, and says nothing of the functional's own error.", "bonded": {"before": "Ti to 4 Al and 1 Ti", "top": "Ti to 4 Al and 2 Ti; C to 1 Ti; H to 1 Al and 1 Ti; C to 1 Al", "after": "Ti to 4 Al and 2 Ti; C to 1 Ti; H to 1 Al and 2 Ti; C to 1 Al"}, "top_above_the_minimum_before_it_eV": {"our DFT code": 1.765, "VASP": 1.754, "difference": "0.011 eV, 0.6% of their mean size"}, "top_above_the_minimum_after_it_eV": {"our DFT code": 0.678, "VASP": 0.676, "difference": "0.002 eV, 0.3% of their mean size"}, "run_times": ["r²SCAN+rVV10 single point on a slab in our DFT code, with a search for lower electronic states, 3 runs (95 atoms): 179 to 296 s each on 16 vCPUs (AMD EPYC, Intel Xeon)."]}